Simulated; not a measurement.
{"formula": "SrPd3Be2", "space_group": "P6/mmm", "property": "Bader charges", "method": {"name": "r²SCAN, with Bader's analysis of the density", "program": "our DFT code", "known_error": "In our tests on over 100 crystals, our DFT code's and VASP's mean charges of an element differed by 0.01 e in the median, and by about 0.3 e at most, in perchlorates, where our DFT code's match a calculation with all the electrons."}, "notes": ["A Bader charge is not an oxidation state: in a salt it's usually smaller, and in an alloy it also counts how the atoms share the space.", "Our own script averages the atoms' charges, and gives any maximum of the density on a bond between two like atoms of a non-metal or metalloid to those atoms.", "Electrons between the atoms, as in an electride, count as an atom's unless the density has a maximum there."], "structure": {"cell": {"a": 5.609, "c": 3.451}, "sites": [["Sr", "1a", 0, 0, 0], ["Pd", "3g", 0.5, 0, 0.5], ["Be", "2c", "1/3", "2/3", 0]], "relaxed_in": "r²SCAN", "starting_structure": "a guess, made by putting other elements into another crystal's structure, and relaxing or resizing it with learned potentials"}, "values": {"mean_charges_e": {"Sr": 1.37, "Pd": -1.4, "Be": 1.41}, "mean_basin_volumes_Å3": {"Sr": 17.4, "Pd": 23.4, "Be": 3.2}}, "ground_state": {"method": "r²SCAN", "program": "our DFT code", "energy_above_hull_meV_per_atom": 0, "magnetic_order": "none"}, "run_times": {"this_property": ["Our DFT code, r²SCAN single point with Bader charges (6 atoms, 1,134 k-points): 9 s on 4 vCPUs (AMD EPYC)."]}}